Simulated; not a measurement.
{"material": "amorphous Ga₁₂Ge₇Te₈₁", "family": "chalcogenide glasses", "design": {"Ge": 7, "As": 0, "Sb": 0, "Si": 0, "Ga": 12, "chalcogens": {"Te": 100}}, "nominal_atomic_percent": {"Ga": 12, "Ge": 7, "Te": 81.0}, "method": "One small cell of this glass, which a learned potential quenched from the melt. r²SCAN-D3 in the DFT code relaxed the atoms without spin, in a cell whose volume the potential had set, and HSE06 was run on the result. A gap lies between a cell's highest filled and lowest empty levels at Γ. The gap without tail states leaves about four orbitals per hundred atoms out of each band. The formation energy is from the elements' crystals, with no correction. The quench is many orders of magnitude faster than any real melt's, and the glass has no hydrogen or pores, so a deposited film may be denser or lighter. This composition may crystallise or unmix when it is really melted. In tests r²SCAN-D3 lowered the potential's resting cells by 20 to 75 meV/atom, so the potential's structures are approximate.", "check_against_measurements": "None of these values has been checked against measurements.", "atoms_in_the_cell": {"Ga": 10, "Ge": 5, "Te": 65}, "shows_crystalline_order": false, "formation_energy_ev_per_atom": -0.032, "r2scan_gap_ev": 0.465, "r2scan_gap_without_tail_states_ev": 0.89, "hse06_gap_ev": 0.7, "hse06_gap_without_tail_states_ev": 1.223, "relaxation": {"converged": true, "steps": 28, "energy_change_ev": -3.068, "largest_force_left_ev_per_angstrom": 0.044}, "structure_from_the_learned_potential": {"cubic_cell_side_angstrom": 14.159, "positions_angstrom": {"Ga": [[6.178, 8.791, 12.891], [11.088, 7.415, 7.325], [12.562, 4.34, 7.608], [9.95, 0.906, 1.985], [13.217, 6.002, 0.06], [4.235, 3.273, 12.744], [13.085, 9.701, 9.612], [5.256, 10.634, 9.701], [4.147, 6.024, 10.505], [6.233, 1.747, 0.975]], "Ge": [[4.122, 5.402, 6.597], [11.549, 6.21, 10.81], [9.492, 6.36, 14.007], [12.366, 9.187, 1.077], [10.608, 11.573, 3.491]], "Te": [[4.297, 1.732, 5.285], [7.958, 3.155, 13.679], [10.879, 0.078, 7.644], [2.162, 5.385, 4.85], [2.876, 9.863, 10.718], [4.173, 0.918, 13.789], [4.594, 5.196, 0.388], [8.838, 1.606, 8.766], [10.204, 8.05, 12.046], [13.655, 6.73, 7.137], [10.295, 10.81, 0.985], [4.517, 3.079, 7.73], [7.379, 13.905, 4.804], [2.128, 14.052, 10.523], [12.428, 9.985, 4.74], [13.414, 2.535, 1.532], [1.505, 2.161, 4.975], [11.545, 13.986, 3.732], [2.307, 8.182, 4.696], [13.496, 2.812, 9.51], [5.817, 13.084, 10.561], [0.497, 1.023, 12.444], [2.089, 12.004, 4.804], [14.104, 10.508, 2.548], [9.733, 7.604, 5.098], [0.95, 0.963, 8.225], [3.861, 12.6, 2.738], [11.9, 13.249, 10.17], [7.118, 8.95, 10.454], [7.403, 7.735, 0.792], [5.184, 10.59, 7.083], [5.77, 11.337, 13.563], [9.343, 3.44, 2.411], [3.75, 7.595, 12.674], [12.067, 4.349, 12.531], [3.645, 8.421, 2.298], [11.454, 6.812, 1.932], [9.545, 11.964, 10.9], [0.315, 13.079, 0.143], [12.4, 3.186, 5.274], [7.575, 13.769, 1.913], [6.73, 5.54, 10.484], [7.42, 7.817, 6.608], [1.173, 0.694, 2.399], [8.487, 11.374, 5.028], [6.777, 14.02, 8.097], [0.748, 10.73, 8.053], [2.499, 4.088, 11.046], [13.247, 11.089, 11.836], [6.147, 5.95, 5.027], [13.311, 12.306, 6.394], [9.661, 3.514, 5.193], [8.655, 13.946, 12.65], [3.522, 7.265, 8.311], [10.223, 5.227, 8.664], [3.053, 11.389, 13.12], [13.969, 7.201, 10.074], [3.622, 12.884, 7.014], [0.966, 4.66, 1.234], [10.691, 9.616, 8.622], [6.452, 2.857, 11.188], [14.001, 8.393, 13.304], [5.472, 10.325, 3.09], [11.046, 0.591, 13.782], [5.09, 3.454, 2.632]]}}, "structure_relaxed_by_dft": {"cubic_cell_side_angstrom": 14.159, "positions_angstrom": {"Ga": [[5.796, 8.998, 12.761], [11.127, 7.703, 7.221], [12.599, 4.489, 7.697], [9.97, 0.629, 1.809], [13.045, 5.802, 14.136], [4.796, 3.243, 12.525], [13.091, 10.08, 9.615], [5.007, 10.628, 9.751], [4.533, 6.079, 10.351], [6.291, 1.748, 1.262]], "Ge": [[4.254, 5.096, 6.626], [11.407, 6.407, 10.83], [9.341, 6.225, 13.692], [12.18, 9.026, 1.029], [10.599, 11.464, 3.601]], "Te": [[4.807, 1.454, 5.082], [8.057, 3.236, 14.08], [11.059, 14.135, 7.157], [2.214, 5.155, 4.922], [2.664, 9.627, 10.525], [4.239, 1.188, 13.951], [4.937, 5.402, 0.093], [9.007, 1.567, 8.345], [10.074, 8.229, 12.07], [13.753, 6.929, 7.372], [10.123, 10.645, 1.128], [4.322, 2.861, 8.077], [7.663, 13.788, 5.064], [1.766, 14.058, 10.628], [12.525, 10.091, 4.755], [13.824, 2.556, 1.712], [2.012, 1.975, 5.22], [11.522, 13.884, 3.713], [2.338, 7.989, 4.823], [13.271, 2.939, 9.703], [5.242, 12.815, 11.162], [0.526, 1.289, 12.704], [2.323, 12.185, 4.765], [14.06, 10.099, 2.489], [9.492, 7.852, 5.163], [0.674, 1.003, 8.307], [4.26, 12.323, 2.85], [11.21, 14.059, 10.04], [7.013, 9.135, 10.474], [6.954, 7.429, 0.473], [5.282, 10.88, 7.171], [4.891, 11.348, 13.533], [9.945, 3.268, 2.246], [3.55, 7.49, 12.404], [11.742, 4.316, 12.349], [3.385, 8.275, 2.299], [11.199, 6.653, 1.745], [9.33, 12.052, 10.555], [0.059, 13.291, 0.338], [12.698, 3.709, 5.223], [7.561, 13.715, 2.066], [7.097, 5.736, 10.697], [7.316, 7.63, 6.893], [1.351, 0.618, 2.805], [8.459, 11.065, 5.073], [7.175, 13.741, 8.087], [0.985, 10.808, 8.152], [3.125, 3.864, 10.554], [12.936, 11.499, 11.776], [6.576, 5.346, 5.349], [13.78, 12.795, 6.735], [9.884, 3.54, 5.012], [8.198, 13.651, 12.551], [3.904, 7.215, 8.093], [10.266, 5.522, 8.587], [1.429, 11.403, 12.849], [13.797, 7.479, 10.18], [3.757, 13.169, 7.004], [1.078, 4.816, 0.972], [10.891, 10.063, 8.25], [7.137, 2.98, 11.328], [13.867, 8.155, 13.318], [5.513, 9.853, 2.953], [10.767, 0.305, 13.47], [5.324, 3.376, 3.111]]}}, "run_times": ["a learned potential's quench at 0.5 K/ps in LAMMPS, 4 melts to a run, 4 runs (400 atoms): 5,842 to 6,575 s each on 4 vCPUs (AMD EPYC).", "a learned potential's quench of 6 small cells in LAMMPS (82 atoms): 276 s on 4 vCPUs (AMD EPYC).", "r²SCAN-D3 relaxation, 6 runs (80 to 83 atoms): 205 to 548 s each on 16 vCPUs (AMD EPYC, Intel Xeon).", "r²SCAN-D3 single point, 6 runs (80 to 83 atoms): 10 to 19 s each on 16 vCPUs (AMD EPYC, Intel Xeon).", "HSE06 single point, 6 runs (80 to 83 atoms): 30 to 163 s each on 16 vCPUs (AMD EPYC, Intel Xeon)."]}